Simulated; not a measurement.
{"property": "binding of a point defect to a dislocation", "host": "Ta", "host_structure": "bcc", "dislocation": "1/2⟨111⟩ screw dislocation", "burgers_vector": "1/2⟨111⟩, 2.84 Å long", "line": "⟨111⟩", "defect": "Mo in place of Ta", "series": ["Substitutes for Ta, and its vacancy, at the 1/2⟨111⟩ screw dislocation in Ta, by defect", "Mo in place of Ta at the dislocations of Ta, by dislocation", "Substitutional Mo at the 1/2⟨111⟩ screw dislocation in bcc elements, by host"], "definition": "The defect's energy in the perfect crystal less that at its best place found at the core, each over the same cell without it, so that a positive value means attraction. The defect is defined by the atoms added and removed, and may take any shape.", "cell": "A periodic cell of 405 atoms, 8.5 Å long along the line, has two straight dislocations of opposite sign. Each lies 20 Å from the nearest other, and the cell was strained to cancel its mean normal stresses across the line, which leaves shear stresses of up to 0.2 GPa. One dislocation takes the defect.", "method": "Plane-wave PAW DFT in our DFT code, at 0 K, with no vibrations or spin–orbit coupling. Every run has a cutoff of 330 eV (the middle of its fade, and below the program's default for many elements), with our DFT code's larger frozen core for Ta, and Gaussian smearing of 0.25 eV. PBEsol relaxed the structures, at its own lattice. The values in r²SCAN and RPBE are single points on those, scaled to each one's own volume. Each supercell's energy follows our DFT code's search for lower electronic states, magnetic ones included. The reference is a perfect supercell of 216 atoms with the same length along the line. Forces are under 0.02 eV/Å, with the atoms over 11 Å across the line from the defect held, on a 1×1×2 k-mesh that is shifted by a quarter step. Half-shifted meshes of 2×2×7 and 3×3×7 in the two cells, run from the same moments with no new search, change PBEsol's binding by +0.00 eV, which is added to each method's value. They also decide between places within 0.08 eV.", "search": "At the core the learned potential PET-MAD made 29 relaxations, from unlike sites and from random leaps. DFT relaxed 5 structures: the lowest of those and some sites picked for their strain or bonding. The perfect crystal was searched likewise, with 1 in DFT.", "known_errors": "This kind of calculation narrowly missed its check against measurements. r²SCAN gave 9 of 13 bindings within a factor of 1.5 (median error 18%), while H in Al, N in Fe, O in Ta and Ag in Al were 36 to 70% too weak. Differences between like cases had 13 of 16 signs right, but a median error of 53%, where 50% was allowed. That covers only the hosts Al, Fe, Ni, Cu, Ag, Ta and W. In a test with embedded-atom potentials, this cell bound a vacancy 1% more strongly in W and 7% more strongly in Fe than a cell over twice as wide. In 5 DFT repeats, a line at least half as long again changed the binding by 0.015 eV (3%) on average. In 11 random cases, a search twice as wide and from another seed changed none by over 0.03 eV (3%). On nine bindings in Al, Cu, Mo and W, eight of them in smaller cells, r²SCAN in VASP differed by 0.012 eV (2%) on average, and by at most 0.035 eV (9%). On 27 in Al, Nb and Ta it differed by 0.029 eV (4%) on average, and most for Fe, whose moments differed too: by 0.12 eV (14%) in Ta, and by 0.23 eV in Nb, where our DFT code found no binding. In 58 tests of r²SCAN, PBEsol and RPBE on small cells, these settings gave forces within 0.5% of those at 600 eV with the default cores.", "doubts": ["Some of these results are doubtful; see the notes after them."], "binding_energy_eV": {"PBEsol": 0.0, "r²SCAN": 0.0, "RPBE": 0.0}, "agreement": "At least one is within 0.03 eV of zero, so the sign is unsure. They span 0.00 eV.", "by_place": {"about": "PBEsol's binding at each unlike place that it relaxed, on the relaxations' mesh, plus the finer meshes' change of the best place's binding. So the other rows can be 0.1 eV off.", "columns": ["x from the core's middle (Å)", "y", "the clean site's volume (% over the crystal's)", "nearest atoms", "binding (eV)"], "rows": [[-1.6, -5.6, -0.3, "13 Ta at 2.72–3.36 Å", 0.0], [-9.6, -10.2, 0.1, "14 Ta at 2.78–3.32 Å", -0.01, "between the dislocations"], [-5.6, -3.3, 0.6, "14 Ta at 2.73–3.41 Å", -0.06], [2.5, 1.4, 0.6, "12 Ta at 2.72–3.33 Å", -0.07], [-0.2, 1.4, 2.5, "12 Ta at 2.73–3.34 Å", -0.27]]}, "structures_in_PBEsol": {"about": "Of the main states. Atoms are given in Å from the guest, with z along the line, and at the core y normal to {110}. The crystal's nearest neighbours are 2.84 Å apart. A Löwdin charge depends on its basis, and suits only a comparison of the two places.", "clean_core": {"atoms_unlike_the_crystal's_by_common_neighbour_analysis_in_2.84_ang_of_line": {"other": 3}}, "at_the_core": {"ang_from_the_core's_middle": 5.8, "clean_site's_Voronoi_volume_percent_over_the_crystal's": -0.3, "nearest_atoms": "13 Ta at 2.72–3.36 Å", "ang_off_its_site": 0.0, "host_atoms_that_moved_over_0.3_bonds": 0, "Lowdin_charge_e": 0.09, "moment_added_to_the_cell_muB": 0.0, "atoms": ["Mo 0.00 0.00 0.00", "Ta 1.33 2.22 -0.82", "Ta -1.31 2.28 0.76", "Ta -1.31 -2.27 0.87", "Ta 1.33 -2.27 -0.84", "Ta 0.00 -0.01 -2.80", "Ta -0.01 0.00 2.81", "Ta -2.64 0.01 -1.10", "Ta 2.66 0.00 1.13", "Ta 2.71 -0.01 -1.71", "Ta -2.70 0.01 1.74", "Ta -1.34 -2.33 -1.97", "Ta 1.35 2.29 2.02", "Ta 1.36 -2.33 2.00", "Ta -1.34 2.34 -2.08"]}, "in_the_perfect_crystal": {"nearest_atoms": "14 Ta at 2.79–3.31 Å", "ang_off_its_site": 0.0, "host_atoms_that_moved_over_0.3_bonds": 0, "Lowdin_charge_e": 0.08, "moment_added_to_the_cell_muB": 0.0, "atoms": ["Mo 0.00 0.00 0.00", "Ta -1.31 -2.28 0.93", "Ta 1.31 2.28 -0.93", "Ta -1.31 2.28 0.93", "Ta 1.32 -2.28 -0.93", "Ta -2.63 0.00 -0.93", "Ta 2.63 0.00 0.93", "Ta 0.00 0.00 2.80", "Ta 0.00 0.00 -2.80", "Ta -1.35 -2.33 -1.91", "Ta 1.35 -2.33 1.91", "Ta 1.35 2.34 1.91", "Ta -2.70 0.00 1.91", "Ta -1.35 2.34 -1.91", "Ta 2.70 0.00 -1.91"]}}, "notes_on_the_results": {"doubts": ["The defect is hardly bound or is repelled, so the value is only that of the best place tried, 6 Å from the core's middle, and would tend to zero farther out."]}, "run_times": ["PBEsol relaxation of the host alone in the dipole's cell, with a search for lower electronic states, in our DFT code (405 atoms): 93 s on one H100.", "a search of a defect's sites and shapes, with the learned potential PET-MAD, 2 runs (216 to 405 atoms): 59 to 61 s each on 16 vCPUs (Intel Xeon).", "PBEsol relaxation of the defect in the dipole's cell, with a search for lower electronic states, in our DFT code, 5 runs (405 atoms): 83 to 86 s each on one H100.", "PBEsol single point of the host alone in the dipole's cell, on a finer mesh, in our DFT code (405 atoms): 29 s on one H200.", "PBEsol single point of the defect in the dipole's cell, on a finer mesh, in our DFT code, 3 runs (405 atoms): 29 to 30 s each on one H100.", "r²SCAN single point of the defect in the dipole's cell, with a search for lower electronic states, in our DFT code (405 atoms): 125 s on one H100.", "r²SCAN single point of the host alone in the dipole's cell, with a search for lower electronic states, in our DFT code (405 atoms): 117 s on one H200.", "RPBE single point of the defect in the dipole's cell, with a search for lower electronic states, in our DFT code (405 atoms): 70 s on one H100.", "RPBE single point of the host alone in the dipole's cell, with a search for lower electronic states, in our DFT code (405 atoms): 63 s on one H200.", "PBEsol relaxation of the host alone in the perfect supercell, with a search for lower electronic states, in our DFT code (216 atoms): 680 s on 16 vCPUs (AMD EPYC).", "PBEsol relaxation of the defect in the perfect supercell, with a search for lower electronic states, in our DFT code (216 atoms): 28 s on one H100.", "PBEsol single point of the host alone in the perfect supercell, on a finer mesh, in our DFT code (216 atoms): 20 s on one H200.", "PBEsol single point of the defect in the perfect supercell, on a finer mesh, in our DFT code (216 atoms): 20 s on one H100.", "r²SCAN single point of the defect in the perfect supercell, with a search for lower electronic states, in our DFT code (216 atoms): 41 s on one H100.", "r²SCAN single point of the host alone in the perfect supercell, with a search for lower electronic states, in our DFT code (216 atoms): 1,587 s on 16 vCPUs (AMD EPYC).", "RPBE single point of the defect in the perfect supercell, with a search for lower electronic states, in our DFT code (216 atoms): 25 s on one H100.", "RPBE single point of the host alone in the perfect supercell, with a search for lower electronic states, in our DFT code (216 atoms): 688 s on 16 vCPUs (AMD EPYC)."]}